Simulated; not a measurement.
{"formula": "Ba2GeSb2", "space_group": "P2_1/c", "property": "band gap", "method": {"name": "HSE06, without phonons or spin–orbit coupling, but for the values that name the coupling", "program": "dft", "known_error": "In our tests on 27 semiconductors to which it gave under 1 eV, HSE06 missed the measured gap by 0.2 eV on average."}, "notes": ["HSE06's band edges were sought on its k-mesh, at points where the ground state's bands lie at or near their edges, and where its own levels pointed to a narrower gap. So a place that symmetry doesn't fix is usually taken from those bands, and is only rough.", "The change that spin–orbit coupling makes to the gap is from HSE06 made self-consistent with it.", "Coordinates of k are in the reciprocal axes of the conventional cell."], "values": {"band_gap_eV": 0.68, "gap_type": "indirect", "valence_top_at": "Γ", "conduction_bottom_at": "near k = (0.17, 0, 0.38)", "least_direct_gap_eV": 0.92, "least_direct_gap_at": "Γ", "band_gap_with_spin_orbit_eV": 0.65, "least_direct_gap_with_spin_orbit_eV": 0.88}, "structure": {"cell": {"a": 9.227, "b": 10.134, "c": 8.077, "beta": 106.13}, "sites": [["Ba", "4e", 0.007, 0.1407, 0.2497], ["Ba", "4e", 0.4875, 0.1617, 0.1089], ["Ge", "4e", 0.3686, 0.5333, 0.9772], ["Sb", "4e", 0.2394, 0.0992, 0.6745], ["Sb", "4e", 0.2444, 0.6047, 0.6601]], "relaxed_in": "r²SCAN+rVV10", "starting_structure": "a guess, made by putting other elements into another crystal's structure, and relaxing or resizing it with learned potentials"}, "ground_state": {"method": "r²SCAN+rVV10", "program": "dft", "energy_above_hull_meV_per_atom": 0, "band_gap_eV": 0.48, "band_gap_with_spin_orbit_eV": 0.45, "magnetic_order": "none"}, "run_times": {"this_property": ["HSE06 single point with band energies (20 atoms, 20 k-points, bands at 5 k-points): 32 s on 32 vCPUs (AMD EPYC).", "HSE06 single point with band energies (20 atoms, 6 k-points, bands at 1 k-point): 19 s on 16 vCPUs (AMD EPYC).", "HSE06+SOC single point with band energies (20 atoms, 6 k-points, bands at 1 k-point): 64 s on 32 vCPUs (AMD EPYC).", "Together these used 56 vCPU-minutes."]}}